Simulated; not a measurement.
{"material": "Pmmn Cu₃Al(001) on I4/mmm Sr₄P₂O(110)", "family": "metals on semiconductors and insulators", "design": {"substrate": "Sr4P2O", "film": "Cu3Al", "fit": 1}, "method": "One abrupt interface between two stoichiometric slabs in vacuum, at 0 K, with the film strained to the substrate. Indices are on the axes of each space group's standard setting. Each crystal was relaxed beforehand in r²SCAN+rVV10 in VASP. The learned potential PET-MAD ranked its faces and endings, and with D3 chose the arrangement, and but for magnetic metals and some other magnets set the film's thinning and inner displacements and each slab's far face, which DFT holds as they are. r²SCAN+rVV10 in our DFT code (PAW, 480 eV, dipole correction) relaxed up to 6 Å on each side of the interface, and the same atoms of each slab alone, for up to three pairs of endings. The values are those of the pair with the highest work of separation less the cost of its two cuts, which is the potential's less what the bare slabs gain in DFT. Band edges are those of the unstrained bulk crystals in HSE06, plus any spin–orbit shift from r²SCAN in VASP, lined up by the atoms' potentials in each slab's middle, and followed to the interface along any field there.", "check_against_measurements": {"summary": "The barriers were compared with published measurements on 249 pairs, whatever face was measured and with a pair's two barriers related by its measured gap, and were 0.45 eV off for electrons and 0.53 for holes (root mean square), with the largest misses on wide gaps. Their differences between two substrates under one metal beat predicting none, though for electrons only narrowly without the gaps of over 5 eV, but those between two metals on one substrate didn't: they were 0.44 eV off against 0.38, though 70% of those measured at 0.2 eV or more had the right sign. The works were compared with those of 62 pairs, mostly from liquid drops on ceramics or glass and then raised by 28% (the median by which the solid metals' calculated surface energies exceed their liquids' measured surface tensions), and were 0.76 J/m² too high on average, most of all on nitrides, SiC and diamond, and their differences were worse than predicting none (1.04 against 0.54 J/m²). The dipole is unchecked. Where two metals' barriers were calculated to differ by 0.65 eV or more, the measured difference was typically a third of that, so a ranking of metals is the calculation's, and may not hold in real contacts. The 25 electron barriers that were calculated at 0.6 eV or less, with 1.5 eV or more for holes, were 0.5 eV too low on average. About a fifth of the library was added after this comparison: most of its magnets, ordered alloys and semimetals, every crystal of over 24 atoms, and those with Pr, Nd or a noble gas. Eleven electron barriers with those metals, seven of them Cr's, were then 0.77 eV off, or 0.43 without Cr on BN, which was 2.2 eV too low. Three more were stopped unfinished.", "properties": {"electron barrier": {"bar": "missed, with an error in a change of substrate of 0.63 eV, against a bar of 0.40 and 1.31 for predicting no change", "least_change_taken_as_resolved": "0.65 eV"}, "hole barrier": {"bar": "missed, with an error in a change of substrate of 0.80 eV, against a bar of 0.40 and 1.71 for predicting no change", "least_change_taken_as_resolved": "0.8 eV"}}, "failed": {"a barrier's change between two metals on one substrate": "an error of 0.44 eV, against a bar of 0.40 and 0.38 for predicting no change", "work of separation": "an error in a change of 1.04 J/m², against a bar of 0.45 and 0.54 for predicting no change"}}, "known_limit": "Against measurements of liquid metals on crystals with a gap, this method's works of separation did worse than predicting no change. They are those of ideal, clean faces, and can be many times the measured ones, above all on diamond, SiC and nitrides. Our DFT code often warns that a k-mesh, which is shifted off Γ, lacks the crystal's symmetry. For 107 bulk crystals with that warning, the HSE06 gaps were within 0.1 eV of VASP's. Its effect on the slabs is untested.", "warnings": ["Nothing tests how far the two crystals would react in time, or whether this interface could be grown. Other faces, endings or oxygen contents can give very different values."], "caution": "Some of these results are doubtful; see the notes after them.", "substrate": {"formula": "Sr4P2O", "space_group": "I4/mmm", "lattice_lengths_A": [4.796, 4.796, 15.947], "face": "(110)", "cells_in_the_ending": 1, "outer_planes_before_relaxing": "Sr, Sr₂P₂O at 1.7 Å (the cut goes through a plane of Sr₂, and leaves it partly filled, with Sr)", "on_the_relaxed_bare_face": "each element's outermost atom lies at a depth of 0.0 Å for Sr, 1.3 Å for O and 1.6 Å for P", "hse06_gap_eV": 1.91, "r2scan_rvv10_gap_without_spin_orbit_coupling_eV": 1.52, "spin_orbit_coupling_included": true, "bare_ionisation_energy_eV": 2.51, "bare_electron_affinity_eV": 0.61}, "film": {"formula": "Cu3Al", "space_group": "Pmmn", "lattice_lengths_A": [4.175, 5.096, 4.498], "face": "(001)", "cells_in_the_ending": 1, "outer_planes_before_relaxing": "CuAl, Cu₂ at 0.8 Å, Cu₂ at 2.2 Å", "on_the_relaxed_bare_face": "each element's outermost atom lies at a depth of 0.0 Å for Al and 0.1 Å for Cu", "note": "The lattice lengths are the unstrained crystal's, and the bare levels the strained film's.", "bare_work_function_eV": 4.53}, "fit": "5 cells of Cu₃Al(001) on 2 of Sr₄P₂O(110), with [110] along [1-10], in 108.2 Å² and 218 atoms; the film is strained by +3.0% and −1.2% in the plane and −0.5% along its normal", "values": {"electron_barrier_eV": 0.79, "hole_barrier_eV": 1.11, "work_of_separation_J_per_m2": 1.04, "shortest_distance_across_A": 1.89, "interface_dipole_eV": 3.13}, "standard_errors": {"work_of_separation_J_per_m2": 0.04, "electron_barrier_eV": 0.11, "hole_barrier_eV": 0.11, "interface_dipole_eV": 0.06, "shortest_distance_across_A": 0.23}, "definitions": {"electron_barrier_eV": "The substrate's conduction edge less the Fermi level.", "hole_barrier_eV": "The Fermi level less the substrate's valence edge.", "work_of_separation_J_per_m2": "The energy to part the interface into two relaxed slabs, with the film still strained.", "shortest_distance_across_A": "The shortest distance between an atom of the substrate and one of the film.", "interface_dipole_eV": "How far joining raises the film's levels against the substrate's, from where a common vacuum level puts them.", "standard_errors": "Rough allowances for tied endings, a field in a slab, charge in r²SCAN's bands or a semimetal's gap on the k-mesh. They aren't statistical, and leave out the method's own error."}, "search": ["the learned potential PET-MAD, with D3's dispersion, relaxed 32 placings of 2 pairs of endings, and has a work of separation of 1.22 J/m² for this one", "Sr₄P₂O ends, before relaxing and in one cell of its face, in Sr, Sr₂P₂O at 1.7 Å (the cut goes through a plane of Sr₂, and leaves it partly filled, with Sr)", "Cu₃Al ends, before relaxing and in one cell of its face, in CuAl, Cu₂ at 0.8 Å, Cu₂ at 2.2 Å"], "other_endings": ["in the same DFT with Cu₃Al ending in Cu₂, CuAl at 0.8 Å, CuAl at 2.3 Å, which ranks 0.05 J/m² behind: electron barrier 1.00 eV, hole barrier 0.90 eV, dipole +3.24 eV and work of separation 0.97 J/m², with a bare work function of 4.86 eV for Cu₃Al and Cu–P nearest across (its joined cell's furthest atom, of Sr, moved 0.98 Å)", "another pair of endings ties with the first, in this ranking or in the potential's alone, so its values could have come first"], "bonding": "shortest distance across 1.89 Å (Al–O, the film's atom first); contacts within 1.17 times their covalent radii and 0.7 Å of both atoms' shortest: Al–O 0.9 per nm² at 1.89 Å, Al–P 1.8 per nm² at 2.60 Å, Cu–Sr 14.8 per nm² at 2.71–3.58 Å, Cu–P 1.8 per nm² at 2.75–2.76 Å, Al–Sr 3.7 per nm² at 2.89–3.55 Å", "structure": {"cell_A": [[6.783, 0.0, 0.0], [0.0, 15.947, 0.0], [0.0, 0.0, 50.4]], "symbols": "Sr Sr Sr P P O Sr Sr Sr Sr P P O Sr Sr Sr Sr P P O Sr Sr Sr Sr P P O Sr Sr Sr Sr P P O Sr Sr Sr Sr P P O Sr Sr Sr Sr P P O Sr Sr Sr Sr P P O Sr Sr Sr Sr P P O Sr Sr Sr Sr P P O Sr Sr Sr Sr P P O Sr Sr Sr Sr P P O Sr Sr Sr Sr P P O Sr Sr Sr Sr P P O Sr Al Cu Cu Cu Cu Cu Cu Al Al Cu Cu Cu Cu Cu Cu Al Al Cu Cu Cu Cu Cu Cu Al Al Cu Cu Cu Cu Cu Cu Al Al Cu Cu Cu Cu Cu Cu Al Al Cu Cu Cu Cu Cu Cu Al Al Cu Cu Cu Cu Cu Cu Al Al Cu Cu Cu Cu Cu Cu Al Al Cu Cu Cu Cu Cu Cu Al Al Cu Cu Cu Cu Cu Cu Al Al Cu Cu Cu Cu Cu Cu Al Al Cu Cu Cu Cu Cu Cu Al Al Cu Cu Cu Cu Cu Cu Al Al Cu Cu Cu Cu Cu Cu Al Al Cu Cu Cu Cu Cu Cu Al", "substrate_atoms": 98, "positions_from_the_learned_potential_A": [[4.66, 15.94, 7.19], [0.07, 2.72, 8.82], [3.47, 5.25, 8.82], [0.17, 5.71, 8.8], [3.56, 2.25, 8.8], [6.62, 15.93, 8.49], [1.86, 15.95, 9.98], [5.25, 15.95, 10.45], [3.35, 2.75, 11.99], [6.74, 5.22, 11.99], [3.46, 5.8, 12.0], [0.07, 2.17, 11.99], [3.38, 15.95, 11.94], [5.09, 0.0, 13.64], [1.7, 0.0, 13.64], [6.78, 2.79, 15.33], [3.39, 5.18, 15.33], [6.78, 5.82, 15.33], [3.39, 2.15, 15.33], [0.0, 0.0, 15.33], [1.7, 0.0, 17.03], [5.09, 0.0, 17.03], [3.39, 2.79, 18.72], [-0.0, 5.18, 18.72], [3.39, 5.82, 18.72], [0.0, 2.15, 18.72], [3.39, 0.0, 18.72], [5.09, 0.0, 20.42], [1.7, 0.0, 20.42], [-0.0, 2.79, 22.11], [3.39, 5.18, 22.11], [6.78, 5.82, 22.11], [3.39, 2.15, 22.11], [0.0, 0.0, 22.11], [1.7, 0.0, 23.81], [5.09, 0.0, 23.81], [3.18, 2.93, 25.45], [6.66, 5.2, 25.61], [3.46, 5.89, 25.51], [0.1, 2.23, 25.3], [3.38, 15.76, 25.52], [5.28, 0.32, 26.86], [1.78, 15.88, 27.34], [0.29, 2.54, 29.12], [3.63, 5.2, 28.99], [6.75, 5.57, 28.79], [3.35, 2.35, 28.46], [6.62, 0.04, 28.76], [4.46, 0.06, 29.81], [1.26, 7.96, 7.19], [3.47, 10.7, 8.82], [0.08, 13.22, 8.82], [3.56, 13.69, 8.8], [0.17, 10.22, 8.8], [3.23, 7.96, 8.49], [5.25, 7.97, 9.98], [1.86, 7.97, 10.45], [6.74, 10.73, 11.99], [3.35, 13.19, 11.99], [0.07, 13.77, 12.0], [3.46, 10.15, 11.99], [6.77, 7.97, 11.94], [1.7, 7.97, 13.64], [5.09, 7.97, 13.64], [3.39, 10.76, 15.33], [-0.0, 13.16, 15.33], [3.39, 13.79, 15.33], [0.0, 10.13, 15.33], [3.39, 7.97, 15.33], [5.09, 7.97, 17.03], [1.7, 7.97, 17.03], [-0.0, 10.76, 18.72], [3.39, 13.16, 18.72], [6.78, 13.79, 18.72], [3.39, 10.13, 18.72], [-0.0, 7.97, 18.72], [1.7, 7.97, 20.42], [5.09, 7.97, 20.42], [3.39, 10.76, 22.11], [-0.0, 13.16, 22.11], [3.39, 13.79, 22.11], [0.0, 10.13, 22.11], [3.39, 7.97, 22.11], [5.09, 7.97, 23.81], [1.7, 7.97, 23.81], [6.77, 10.83, 25.55], [3.42, 13.18, 25.56], [6.77, 13.83, 25.47], [3.44, 10.11, 25.51], [0.03, 7.94, 25.61], [1.92, 7.97, 27.04], [5.18, 8.04, 27.41], [3.39, 10.7, 29.16], [6.75, 13.44, 28.94], [3.21, 13.6, 28.95], [6.76, 10.42, 28.62], [3.37, 7.95, 29.23], [0.92, 8.0, 29.93], [0.46, 7.8, 43.21], [2.5, 6.21, 43.16], [0.13, 5.41, 42.59], [2.16, 3.81, 42.58], [1.48, 7.0, 41.03], [3.52, 5.41, 41.03], [5.89, 6.2, 40.37], [1.14, 4.61, 40.35], [0.46, 7.8, 38.85], [2.5, 6.2, 38.86], [0.12, 5.41, 38.14], [2.16, 3.81, 38.14], [1.48, 7.0, 36.69], [3.51, 5.41, 36.69], [5.9, 6.2, 35.94], [1.12, 4.6, 35.93], [0.45, 7.82, 34.48], [2.53, 6.18, 34.53], [0.12, 5.44, 33.69], [2.17, 3.86, 33.71], [1.62, 7.0, 32.42], [3.51, 5.46, 32.15], [5.84, 6.21, 31.34], [1.17, 4.72, 31.5], [3.18, 10.99, 43.21], [5.21, 9.39, 43.16], [2.84, 8.59, 42.59], [4.87, 7.0, 42.58], [4.19, 10.19, 41.03], [6.23, 8.6, 41.03], [1.82, 9.39, 40.37], [3.85, 7.8, 40.35], [3.18, 10.99, 38.85], [5.21, 9.39, 38.86], [2.84, 8.6, 38.14], [4.87, 7.0, 38.14], [4.2, 10.19, 36.69], [6.23, 8.6, 36.69], [1.82, 9.41, 35.96], [3.89, 7.78, 35.98], [3.16, 10.99, 34.41], [5.19, 9.41, 34.5], [2.93, 8.55, 33.85], [4.88, 6.98, 33.63], [4.28, 10.21, 32.18], [6.17, 8.62, 32.31], [1.97, 9.49, 31.93], [3.91, 7.9, 31.07], [1.82, 1.42, 43.21], [3.86, 15.77, 43.16], [1.49, 14.97, 42.59], [3.51, 13.38, 42.58], [2.84, 0.62, 41.03], [4.87, 14.97, 41.03], [0.46, 15.77, 40.37], [2.5, 14.18, 40.35], [1.82, 1.42, 38.85], [3.85, 15.77, 38.86], [1.48, 14.98, 38.14], [3.52, 13.38, 38.14], [2.84, 0.62, 36.69], [4.87, 14.98, 36.69], [0.49, 15.75, 36.01], [2.51, 14.17, 35.94], [1.8, 1.43, 34.49], [3.86, 15.78, 34.5], [1.5, 14.94, 33.72], [3.51, 13.39, 33.66], [2.85, 0.62, 32.31], [4.95, 14.99, 32.39], [0.49, 15.86, 31.59], [2.43, 14.14, 31.38], [5.89, 14.18, 43.21], [1.14, 12.58, 43.16], [5.55, 11.78, 42.59], [0.8, 10.19, 42.58], [0.12, 13.38, 41.03], [2.16, 11.79, 41.03], [4.53, 12.58, 40.37], [6.57, 10.99, 40.35], [5.89, 14.18, 38.85], [1.14, 12.58, 38.86], [5.55, 11.79, 38.14], [0.8, 10.19, 38.14], [0.13, 13.38, 36.69], [2.16, 11.79, 36.69], [4.51, 12.57, 35.93], [6.55, 11.01, 35.95], [5.91, 14.12, 34.5], [1.14, 12.58, 34.46], [5.53, 11.8, 33.62], [0.7, 10.23, 33.77], [0.11, 13.37, 32.15], [2.1, 11.84, 32.21], [4.54, 12.67, 31.42], [6.59, 10.93, 31.2], [4.53, 4.61, 43.21], [6.57, 3.02, 43.16], [4.2, 2.22, 42.59], [6.23, 0.62, 42.58], [5.55, 3.81, 41.03], [0.8, 2.22, 41.03], [3.18, 3.02, 40.37], [5.21, 1.42, 40.35], [4.53, 4.61, 38.85], [6.57, 3.01, 38.86], [4.19, 2.22, 38.14], [6.23, 0.62, 38.14], [5.55, 3.81, 36.69], [0.8, 2.22, 36.69], [3.16, 3.04, 35.99], [5.21, 1.44, 35.99], [4.53, 4.65, 34.46], [6.52, 3.01, 34.4], [4.09, 2.28, 33.85], [6.3, 0.56, 33.92], [5.51, 3.96, 32.2], [0.93, 2.32, 32.22], [3.22, 2.95, 31.24], [5.38, 1.62, 32.04]], "relaxed_positions_A": [[4.66, 15.94, 7.19], [0.07, 2.72, 8.82], [3.47, 5.25, 8.82], [0.17, 5.71, 8.8], [3.56, 2.25, 8.8], [6.62, 15.93, 8.49], [1.86, 15.95, 9.98], [5.25, 15.95, 10.45], [3.35, 2.75, 11.99], [6.74, 5.22, 11.99], [3.46, 5.8, 12.0], [0.07, 2.17, 11.99], [3.38, 15.95, 11.94], [5.09, 0.0, 13.64], [1.7, 0.0, 13.64], [6.78, 2.79, 15.33], [3.39, 5.18, 15.33], [6.78, 5.82, 15.33], [3.39, 2.15, 15.33], [0.0, 0.0, 15.33], [1.7, 0.0, 17.03], [5.09, 0.0, 17.03], [3.39, 2.79, 18.72], [0.0, 5.18, 18.72], [3.39, 5.82, 18.72], [0.0, 2.15, 18.72], [3.39, 0.0, 18.72], [5.09, 0.0, 20.42], [1.7, 0.0, 20.42], [0.0, 2.79, 22.11], [3.39, 5.18, 22.11], [6.78, 5.82, 22.11], [3.39, 2.15, 22.11], [0.0, 0.0, 22.11], [1.7, 0.0, 23.81], [5.09, 0.0, 23.81], [3.2, 2.91, 25.44], [6.67, 5.2, 25.6], [3.47, 5.9, 25.56], [0.11, 2.22, 25.33], [3.37, 15.8, 25.52], [5.29, 0.3, 26.84], [1.78, 15.91, 27.32], [0.27, 2.51, 29.05], [3.65, 5.21, 28.96], [6.8, 5.53, 28.94], [3.36, 2.35, 28.54], [6.61, 0.01, 28.75], [4.46, 0.03, 29.79], [1.26, 7.96, 7.19], [3.47, 10.7, 8.82], [0.08, 13.22, 8.82], [3.56, 13.69, 8.8], [0.17, 10.22, 8.8], [3.23, 7.96, 8.49], [5.25, 7.97, 9.98], [1.86, 7.97, 10.45], [6.74, 10.73, 11.99], [3.35, 13.19, 11.99], [0.07, 13.77, 12.0], [3.46, 10.15, 11.99], [6.77, 7.97, 11.94], [1.7, 7.97, 13.64], [5.09, 7.97, 13.64], [3.39, 10.76, 15.33], [0.0, 13.16, 15.33], [3.39, 13.79, 15.33], [0.0, 10.13, 15.33], [3.39, 7.97, 15.33], [5.09, 7.97, 17.03], [1.7, 7.97, 17.03], [0.0, 10.76, 18.72], [3.39, 13.16, 18.72], [6.78, 13.79, 18.72], [3.39, 10.13, 18.72], [0.0, 7.97, 18.72], [1.7, 7.97, 20.42], [5.09, 7.97, 20.42], [3.39, 10.76, 22.11], [0.0, 13.16, 22.11], [3.39, 13.79, 22.11], [0.0, 10.13, 22.11], [3.39, 7.97, 22.11], [5.09, 7.97, 23.81], [1.7, 7.97, 23.81], [6.77, 10.84, 25.52], [3.4, 13.19, 25.54], [6.77, 13.84, 25.48], [3.44, 10.1, 25.52], [0.03, 7.92, 25.63], [1.92, 7.99, 27.05], [5.17, 8.05, 27.4], [3.42, 10.72, 29.13], [6.77, 13.42, 28.87], [3.17, 13.63, 28.89], [6.74, 10.42, 28.64], [3.37, 7.97, 29.26], [0.91, 8.02, 29.95], [0.45, 7.81, 43.28], [2.49, 6.21, 43.23], [0.12, 5.41, 42.66], [2.15, 3.82, 42.66], [1.47, 7.01, 41.11], [3.51, 5.41, 41.11], [5.88, 6.21, 40.44], [1.13, 4.62, 40.42], [0.45, 7.81, 38.93], [2.49, 6.21, 38.93], [0.11, 5.41, 38.22], [2.15, 3.82, 38.22], [1.47, 7.01, 36.76], [3.5, 5.41, 36.76], [5.9, 6.2, 35.98], [1.11, 4.59, 35.96], [0.44, 7.82, 34.53], [2.51, 6.18, 34.58], [0.11, 5.44, 33.69], [2.16, 3.88, 33.66], [1.61, 7.01, 32.45], [3.47, 5.47, 32.16], [5.81, 6.24, 31.41], [1.12, 4.77, 31.38], [3.17, 11.0, 43.28], [5.2, 9.4, 43.23], [2.83, 8.6, 42.66], [4.86, 7.01, 42.66], [4.18, 10.2, 41.11], [6.22, 8.6, 41.11], [1.81, 9.4, 40.44], [3.84, 7.81, 40.42], [3.16, 11.0, 38.93], [5.2, 9.4, 38.93], [2.82, 8.6, 38.22], [4.86, 7.01, 38.22], [4.18, 10.2, 36.76], [6.22, 8.6, 36.76], [1.81, 9.41, 36.0], [3.88, 7.78, 36.02], [3.16, 10.99, 34.47], [5.18, 9.41, 34.55], [2.92, 8.56, 33.87], [4.86, 6.99, 33.66], [4.26, 10.2, 32.22], [6.15, 8.64, 32.35], [1.94, 9.51, 31.96], [3.87, 7.89, 31.08], [1.81, 1.43, 43.28], [3.84, 15.78, 43.23], [1.47, 14.98, 42.66], [3.5, 13.39, 42.66], [2.83, 0.63, 41.11], [4.86, 14.98, 41.11], [0.45, 15.78, 40.44], [2.49, 14.18, 40.42], [1.81, 1.43, 38.93], [3.84, 15.78, 38.93], [1.47, 14.98, 38.22], [3.51, 13.39, 38.22], [2.83, 0.63, 36.76], [4.86, 14.98, 36.76], [0.47, 15.76, 36.05], [2.49, 14.18, 35.99], [1.79, 1.45, 34.54], [3.85, 15.79, 34.56], [1.49, 14.94, 33.75], [3.5, 13.4, 33.71], [2.84, 0.59, 32.34], [4.92, 15.0, 32.45], [0.47, 15.85, 31.66], [2.44, 14.11, 31.34], [5.88, 14.18, 43.28], [1.13, 12.59, 43.23], [5.54, 11.79, 42.66], [0.79, 10.2, 42.66], [0.11, 13.38, 41.11], [2.15, 11.79, 41.11], [4.52, 12.59, 40.44], [6.56, 10.99, 40.42], [5.88, 14.18, 38.93], [1.13, 12.59, 38.93], [5.54, 11.79, 38.22], [0.79, 10.2, 38.22], [0.11, 13.38, 36.76], [2.15, 11.79, 36.76], [4.49, 12.57, 35.98], [6.54, 11.01, 36.01], [5.91, 14.12, 34.55], [1.13, 12.59, 34.52], [5.53, 11.79, 33.68], [0.7, 10.24, 33.81], [0.12, 13.36, 32.19], [2.1, 11.85, 32.27], [4.55, 12.66, 31.53], [6.58, 10.92, 31.19], [4.52, 4.62, 43.28], [6.56, 3.02, 43.23], [4.19, 2.22, 42.66], [6.22, 0.63, 42.66], [5.54, 3.82, 41.11], [0.79, 2.22, 41.11], [3.16, 3.02, 40.44], [5.2, 1.43, 40.42], [4.52, 4.62, 38.93], [6.56, 3.02, 38.93], [4.18, 2.22, 38.22], [6.22, 0.63, 38.22], [5.54, 3.82, 36.76], [0.79, 2.22, 36.76], [3.15, 3.05, 36.02], [5.19, 1.44, 36.04], [4.51, 4.66, 34.51], [6.51, 3.02, 34.45], [4.06, 2.29, 33.85], [6.28, 0.57, 33.95], [5.49, 3.96, 32.25], [0.9, 2.34, 32.23], [3.21, 2.91, 31.22], [5.36, 1.61, 32.04]], "largest_force_eV_per_A": 0.077}, "notes_on_the_results": {"warnings": ["Sr₄P₂O's bare levels, and so the dipole, are those of its partly filled plane, and may be far from a real surface's. So may the line-up, where the crystals hardly bond."]}, "run_times": ["structure search with the learned potential PET-MAD and D3 (218 atoms): 430 s on 16 vCPUs (AMD EPYC).", "r²SCAN+rVV10 potentials and edges of a bulk crystal in our DFT code (7 atoms): 6 s on 16 vCPUs (AMD EPYC).", "HSE06 band edges of a bulk crystal in our DFT code (7 atoms): 9 s on 16 vCPUs (AMD EPYC).", "r²SCAN+rVV10 relaxation of a slab in our DFT code, 2 runs (218 atoms): 1,586 to 1,839 s each on 60 vCPUs (Intel Xeon).", "r²SCAN+rVV10 single point of a slab in our DFT code, 2 runs (218 atoms): 520 to 650 s each on 60 vCPUs (Intel Xeon).", "r²SCAN+rVV10 relaxation of a slab in our DFT code, 3 runs (98 to 120 atoms): 176 to 391 s each on 16 vCPUs (AMD EPYC, Intel Xeon).", "r²SCAN+rVV10 single point of a slab in our DFT code, 3 runs (98 to 120 atoms): 147 to 238 s each on 16 vCPUs (AMD EPYC, Intel Xeon).", "r²SCAN+rVV10 relaxation of a slab in our DFT code, with no result as it stopped with an error, 4 runs: 611 to 1,856 s each on 16 vCPUs (AMD EPYC, Intel Xeon)."]}